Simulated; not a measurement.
{"film": "amorphous In₂O₃", "defect": "one F in place of an O", "series": "F atoms in place of O in amorphous In₂O₃, from site to site", "method": "Plane-wave PAW DFT in our DFT code, at the one k-point (¼, ¼, ¼) and at the film's own fixed lattice. r²SCAN found the structures, with the middle of a smooth cutoff at 330 eV in the searches and then at 540 eV. HSE06, DD-PBE0 and HISS are single points at those structures, at 510 eV. DD-PBE0 has 1/ε∞ = 0.243 of exact exchange, by the film's calculated ε∞, and HISS is a double range-separated hybrid. An even number of electrons was relaxed without spin, and then tested for a lower magnetic state in r²SCAN, but not in the hybrids. \"HSE06, relaxed\" is no single point, but has each structure converged again in HSE06. At each charge DFT relaxed starting structures about the site. Where a first round of those gave a form of the wanted sort, with an even number of electrons, a learned potential proposed more. The lowest form of that sort was taken, which needn't be the lowest in the cell. Where hops were searched, it then settled, step by step, into any lower minimum that it reaches with its charge kept, either over less than 0.2 eV or, if that minimum is no hop away, by a way no higher than its lowest hop. The film wasn't annealed about it. At +1 it's the ion F⁻ at the chosen O's site, or within 2.5 Å of it. At −1, r²SCAN searched for a form that traps two further electrons on metals, of which one lies within 4.2 Å of that site or of the ion. Where there is none, or the level (+1/−1) lies over the conduction edge, it's a shallow donor as far as this search shows, and any such trap is at most metastable. Its starts had the ion at or beside its site, so that form and level are for an ion that has had no time to diffuse away. Parting into a neutral vacancy and a distant ion is often lower, and is estimated apart, where both were calculated. That adds the vacancy's formation energy to that of the added ion that is its cell's lowest in r²SCAN, with no interaction or barrier. Charge 0 wasn't searched, since all three traps of one electron that we tested gave it to the band in a larger cell. A hop moves the defect by over 1.5 Å, or changes which anions are bonded to each other. It keeps its charge all the way, and in r²SCAN has a barrier back of at least 0.15 eV. Ways on which the charge leaves for a band weren't aimed at, and don't count. A move of under 2.5 Å counts only if the ion both loses a metal and gains one. Changing places with an O was hardly searched. A hop may only cross the void that it's in, and leaving that can take several times as much, so the lowest doesn't show how mobile it is. Its hops were aimed at places between the film's atoms. Most leave its own site vacant, though an O may move in. Those by way of a second vacancy, which may be far lower, weren't searched. A hop's barrier is r²SCAN's highest saddle over the start, with no zero-point energy or correction for images. Where it has several, those within 0.1 eV of that one were tested too, and some lower ones, as where its prefactor is large. Its rate adds the waiting time over any of them that lengthens the wait by a quarter or more in some method. An untested one may still be the slowest. A rate is along that one way, and counts no time in any minimum but the start. A hop's end may fall further. A single hop may be undone, so these aren't the activation energies of diffusion. Climbing-image nudged elastic bands (NEBs) ran towards the likeliest neighbouring minima. A saddle was sought at each hump, and any that converged was relaxed down both sides, until saddles, or NEBs with no hump, joined the two ends, or a few rounds had run. The lowest hops found are given, with each sort of end in turn. Rates are from harmonic transition-state theory with quantum modes and no thermal expansion, times Skodje and Truhlar's tunnelling factor for a parabolic barrier. A prefactor is one saddle's rate divided by exp(−barrier/kT), so it includes the zero-point energy, which the barrier leaves out. Every method's rate has r²SCAN's prefactor, in which any other mode within 15 cm⁻¹ of zero counts as 15. The modes are the whole cell's, at the lower cutoff. Structures and charges are r²SCAN's. A way that was still unjoined after a few rounds of NEBs was dropped, unless those put it under every joined hop, in which case more were run. In, Ga and Zn count as bonded to O, F or N within 2.65, 2.35 and 2.5 Å, and to Cl within 0.35 more. Two anions are bonded within 2.1 Å, or 2.3 with Cl. A metal's count of O leaves out an added O₂. Its bond to O is broken or made if it passes that length by 0.15 Å on both sides.", "film's_making": "The film is modelled by 7 cubic, periodic and stoichiometric cells of 180 atoms, with no surface and no hydrogen of their own. A learned potential cooled each from a melt, at 30 K/ps from 1,900 to 700 K, at no pressure. Most compositions were cooled more slowly, but those like this one then tend to crystallise. 5 more of this film's cells were dropped for beginning to crystallise. r²SCAN relaxed the cells to zero pressure, though a cube keeps a shear stress of about 1 GPa, and aged them: it put a vacancy (neutral, and +2) or a proton at each O, or a hydride beside each metal atom, relaxed, undid that and relaxed again, and kept any form that was over 0.04 eV lower with no O–O or metal–metal bond. A wider search can still find lower ones. A sputtered or ALD film isn't made so, and its structure may differ.", "known_errors": "At 14 sites of seven such defects in two compositions, r²SCAN's search was repeated with about twice the starts and paths. Two, of F and Cl in an O's place, found lower starts and hadn't ended. Of the others' 14 lowest barriers, eight stayed within 0.05 eV, and six fell, by 3 to 23%, so a lower hop is often missed. Converged again in cells four times as large, in r²SCAN at the lower cutoff, 13 barriers moved by 0.06 eV (root mean square; 4% of their mean), and one of them by about 20%. Another, which moves 26 atoms, didn't converge there. At the same structures, 94 r²SCAN barriers, none of them O₂'s, differed in VASP by 0.05 eV (root mean square; 4% of their mean), and the oxide ion's by 9%. Against the RPA at the same structures, 131 barriers of F, Cl, N₂ and the oxide ion differed by 8% in r²SCAN, 4% in HSE06, 5% in DD-PBE0 and 14% in HISS (root mean squares, over their mean of 1.3 eV). These defects' prefactors weren't tested, and nor was the harmonic approximation.", "lab_check": "We know of no measured barrier or rate that is surely this defect's, so these values are unchecked.", "cell": {"atoms": "In72 O108", "side_Å": 13.46, "film's_density_g/cm³": 6.77}, "site": "cell 3, site 100 (In3), an O that was chosen at random, apart from its cell's others", "charges": [{"charge": "+1", "start": {"it_is": "a fluoride ion", "its_anions": [{"atom": "F", "its_metals_(and_how_many_O_each_has)": "In at 2.19 Å (4 O), In at 2.30 Å (4 O), In at 2.31 Å (5 O)", "Bader_charge_e": -0.79}]}, "search": "18 relaxations at neighbouring places, 12 NEBs and 11 saddles, some of which may be the same", "hops": [{"hop": "F moves to another place", "its_move_Å": 3.54, "its_metals": {"kept": "In", "lost": "In2", "gained": "In2"}, "from_its_site_at_the_start_and_the_end_Å": [0.1, 3.7], "an_O_ends_within_1_Å_of_where_it_was": false, "saddles_on_the_way": 2, "film's_change": {"furthest_move": "F by 3.54 Å", "move_over_0.5_Å": "1 F, 4 O and 5 In", "bonds_broken": "7 In–O", "bonds_made": "6 In–O"}, "saddle": {"its_unstable_mode_moves_most": "F", "its_anions": [{"atom": "F", "its_metals_(and_how_many_O_each_has)": "In at 2.17 Å (4 O), In at 2.28 Å (4 O), In at 2.48 Å (5 O), In at 2.62 Å (5 O)", "Bader_charge_e": -0.81}], "atoms_within_3.5_Å_of_the_moving_F_xyz": "F 0.00 0.00 0.00; In -1.35 -0.49 -1.63; In 1.96 -1.11 -0.37; O 0.36 -1.84 -1.48; O -0.84 1.70 1.52; In -1.84 -0.12 1.67; O 2.22 -0.04 1.34; In 1.33 1.82 1.35; O -1.24 1.65 -1.79; O -2.91 -0.38 -0.28; O 1.39 2.63 -0.57; O -1.60 -2.23 1.37; In -1.78 2.74 -0.04; In -0.52 -3.45 -0.11", "imaginary_wavenumber_cm⁻¹": 86}, "end": {"it_is": "a fluoride ion", "its_anions": [{"atom": "F", "its_metals_(and_how_many_O_each_has)": "In at 2.12 Å (4 O), In at 2.16 Å (4 O), In at 2.30 Å (4 O)", "Bader_charge_e": -0.8}]}, "end_over_the_start_eV": {"r²SCAN": 0.97, "HSE06": 1.02, "DD-PBE0": 1.01, "HISS": 1.15}, "barrier_eV": {"r²SCAN": 2.51, "HSE06": 2.59, "DD-PBE0": 2.58, "HISS": 2.79, "HSE06, relaxed": 2.58}, "barrier's_range_across_methods": {"eV": 0.29, "percent_of_their_mean": 11}, "zero-point_change_eV": -0.01, "rates": {"100 °C": {"prefactor_THz": 140.0, "log10_of_the_rate_per_second": {"r²SCAN": -19.7, "HSE06": -20.8, "DD-PBE0": -20.7, "HISS": -23.6, "HSE06, relaxed": -20.7}, "range_in_decades": 3.9}, "250 °C": {"prefactor_THz": 150.0, "log10_of_the_rate_per_second": {"r²SCAN": -10.0, "HSE06": -10.8, "DD-PBE0": -10.7, "HISS": -12.7, "HSE06, relaxed": -10.7}, "range_in_decades": 2.8}, "400 °C": {"prefactor_THz": 150.0, "log10_of_the_rate_per_second": {"r²SCAN": -4.6, "HSE06": -5.2, "DD-PBE0": -5.2, "HISS": -6.7, "HSE06, relaxed": -5.2}, "range_in_decades": 2.2}}, "notes": ["At the end, relaxing in HSE06 led to another structure, with a move of 0.6 Å, so that has no value."]}], "barriers_of_the_other_hops_that_were_found,_in_r²SCAN_at_the_lower_cutoff_eV": [2.68, 2.69, 3.01, 3.36, 3.45], "notes": ["r²SCAN's search also met a minimum 0.10 eV under the start, with the defect 2.9 Å away and 2 of the atoms moved by over 0.5 Å."]}], "note_on_the_runs": "A run of rough relaxations has up to four, with the time of all and the steps of the longest.", "run_times": ["rough r²SCAN relaxations of a search, in our DFT code, 5 runs (180 atoms): 413 to 1,583 s each on 4 vCPUs (AMD EPYC).", "rough r²SCAN bands, with their saddles and descents, in our DFT code, 12 runs (180 atoms): 478 to 4,617 s each on 4 vCPUs (AMD EPYC, AMD EPYC 9755, Intel Xeon).", "r²SCAN saddle search and single point, in our DFT code (180 atoms): 441 s on 8 vCPUs (AMD EPYC 9755).", "single points in HSE06, DD-PBE0, HISS, with the search for lower states, in our DFT code, 2 runs (180 atoms): 39 to 40 s each on one H100.", "HSE06 saddle search and single point, in our DFT code (180 atoms): 31 s on one H100.", "r²SCAN relaxation and single point, in our DFT code (180 atoms): 582 s on 8 vCPUs (AMD EPYC 9755).", "HSE06 relaxation and single point, in our DFT code (180 atoms): 24 s on one H100.", "the whole cell's rough r²SCAN force constants, by finite differences, in our DFT code, 2 runs (180 atoms): 226 to 228 s each on one H100."]}